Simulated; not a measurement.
{"series": "Diffusion of Si in place of Ta, with one Ta vacancy, along grain boundaries of TaN (WC type)", "what_changes": "the boundary", "about": "These values are gathered from the members' own records, and the series may have further members that aren't given here. A pair of members is compared in the methods that have both. The methods disagree on it if two put it in opposite orders, each by more than any stated margin, and it's otherwise too close to tell if one is within that margin. Signs are counted likewise. A percentage is null where the mean size is within the margin. Agreement between methods doesn't show that they're right.", "quantities": [{"quantity": "migration barrier in the easiest direction, in eV", "methods_and_checks": ["r²SCAN forms and saddles in the DFT code, from a learned potential's search, with the other methods as single points on those structures, scaled to their own lattices. They're at 0 K, with one defect in a small periodic cell. Each migration barrier counts from the lowest state in its own cell, so a boundary that binds the mover can have a higher one than the crystal and still carry more. A migration barrier leaves out the cost of forming the defect. No antisites were sought. Too few measurements could be compared to pass or fail our migration barriers in conducting compounds. The mean error of r²SCAN was 1.56 eV for 3 loosely measured activation energies of guests in films of TiN (205% of their size, with all of ours too high). Such measurements disagree widely, and a film may have open gaps between its grains."], "members": [{"member": "(0001) twin boundary", "r²SCAN": 3.8, "PBEsol": 3.7, "RPBE": 3.32}, {"member": "(10-12) twin boundary", "r²SCAN": 3.49, "PBEsol": 3.26, "RPBE": 3.2}, {"member": "(10-11) twin boundary", "r²SCAN": 3.24, "PBEsol": 2.75, "RPBE": 3.06}, {"member": "Σ7 (21-30) twin boundary", "r²SCAN": 3.77, "PBEsol": 3.55, "RPBE": 3.49}, {"member": "Σ13 (31-40) twin boundary", "r²SCAN": 3.47, "PBEsol": 3.33, "RPBE": 3.15}, {"member": "(10-13) twin boundary", "r²SCAN": 2.53, "PBEsol": 2.51, "RPBE": 2.35}, {"member": "(11-21) twin boundary", "r²SCAN": 3.06, "PBEsol": 3.0, "RPBE": 2.78}, {"member": "(11-22) twin boundary", "r²SCAN": 2.56, "PBEsol": 2.62, "RPBE": 2.48}], "agreement": {"margin": 0.05, "all methods": {"on_each_member's_sign": {"agree": 8, "disagree": 0}, "on_each_pair's_order": {"agree": 24, "disagree": 2, "too_close_to_tell": 2}}, "PBEsol against r²SCAN": {"on_each_member's_sign": {"agree": 8, "disagree": 0}, "on_each_pair's_order": {"agree": 24, "disagree": 1, "too_close_to_tell": 3}, "mean_difference": -0.15, "mean_absolute_difference_as_percent_of_the_mean_size": 5.1, "mean_absolute_difference_in_changes_between_members_as_percent_of_their_mean_size": 32.9}, "RPBE against r²SCAN": {"on_each_member's_sign": {"agree": 8, "disagree": 0}, "on_each_pair's_order": {"agree": 25, "disagree": 0, "too_close_to_tell": 3}, "mean_difference": -0.261, "mean_absolute_difference_as_percent_of_the_mean_size": 8.1, "mean_absolute_difference_in_changes_between_members_as_percent_of_their_mean_size": 23.3}}}, {"quantity": "segregation energy of the lowest state, in eV (negative where it's bound)", "methods_and_checks": [{"for": ["(0001) twin boundary"], "about": "r²SCAN forms and saddles in the DFT code, from a learned potential's search, with the other methods as single points on those structures, scaled to their own lattices. They're at 0 K, with one defect in a small periodic cell. Each migration barrier counts from the lowest state in its own cell, so a boundary that binds the mover can have a higher one than the crystal and still carry more. A migration barrier leaves out the cost of forming the defect. No antisites were sought. Too few measurements could be compared to pass or fail our migration barriers in conducting compounds. The mean error of r²SCAN was 1.56 eV for 3 loosely measured activation energies of guests in films of TiN (205% of their size, with all of ours too high). Such measurements disagree widely, and a film may have open gaps between its grains."}, {"for": ["(10-12) twin boundary", "(10-11) twin boundary", "Σ7 (21-30) twin boundary", "Σ13 (31-40) twin boundary", "(10-13) twin boundary", "(11-21) twin boundary", "(11-22) twin boundary"], "about": "r²SCAN forms and saddles in the DFT code, from a learned potential's search, with the other methods as single points on those structures, scaled to their own lattices. They're at 0 K, with one defect in a small periodic cell. Each migration barrier counts from the lowest state in its own cell, so a boundary that binds the mover can have a higher one than the crystal and still carry more. A migration barrier leaves out the cost of forming the defect. No antisites were sought. Too few measurements could be compared to pass or fail our migration barriers in conducting compounds. The mean error of r²SCAN was 1.56 eV for 3 loosely measured activation energies of guests in films of TiN (205% of their size, with all of ours too high). Such measurements disagree widely, and a film may have open gaps between its grains. The perfect crystal's energy, from which a segregation energy counts, is corrected to a cell of 432 sites, by r²SCAN's change there, in every method. "}], "members": [{"member": "(0001) twin boundary", "note": "For Si in place of Ta, with one Ta vacancy, in the perfect crystal: the final single point at its highest point in any direction is magnetic, which lowers it by 0.07 eV in r²SCAN, and it wasn't relaxed in that state.", "r²SCAN": -1.0, "PBEsol": -1.1, "RPBE": -1.04}, {"member": "(10-12) twin boundary", "note": "For Si in place of Ta, with one Ta vacancy, in the perfect crystal: the final single point at its highest point in any direction is magnetic, which lowers it by 0.07 eV in r²SCAN, and it wasn't relaxed in that state.", "r²SCAN": -1.51, "PBEsol": -0.84, "RPBE": -1.3}, {"member": "(10-11) twin boundary", "note": "For Si in place of Ta, with one Ta vacancy, in the perfect crystal: the final single point at its highest point in any direction is magnetic, which lowers it by 0.07 eV in r²SCAN, and it wasn't relaxed in that state.", "r²SCAN": -1.85, "PBEsol": -1.73, "RPBE": -1.77}, {"member": "Σ7 (21-30) twin boundary", "note": "For Si in place of Ta, with one Ta vacancy, in the perfect crystal: the final single point at its highest point in any direction is magnetic, which lowers it by 0.07 eV in r²SCAN, and it wasn't relaxed in that state.", "r²SCAN": -1.63, "PBEsol": -1.5, "RPBE": -1.38}, {"member": "Σ13 (31-40) twin boundary", "note": "For Si in place of Ta, with one Ta vacancy, in the perfect crystal: the final single point at its highest point in any direction is magnetic, which lowers it by 0.07 eV in r²SCAN, and it wasn't relaxed in that state.", "r²SCAN": -2.35, "PBEsol": -2.14, "RPBE": -2.19}, {"member": "(10-13) twin boundary", "note": "For Si in place of Ta, with one Ta vacancy, in the perfect crystal: the final single point at its highest point in any direction is magnetic, which lowers it by 0.07 eV in r²SCAN, and it wasn't relaxed in that state.", "r²SCAN": -3.36, "PBEsol": -3.41, "RPBE": -2.99}, {"member": "(11-21) twin boundary", "note": "For Si in place of Ta, with one Ta vacancy, in the perfect crystal: the final single point at its highest point in any direction is magnetic, which lowers it by 0.07 eV in r²SCAN, and it wasn't relaxed in that state.", "r²SCAN": -2.8, "PBEsol": -2.7, "RPBE": -2.62}, {"member": "(11-22) twin boundary", "note": "For Si in place of Ta, with one Ta vacancy, in the perfect crystal: the final single point at its highest point in any direction is magnetic, which lowers it by 0.07 eV in r²SCAN, and it wasn't relaxed in that state.", "r²SCAN": -3.57, "PBEsol": -3.21, "RPBE": -3.31}], "agreement": {"margin": 0.05, "all methods": {"on_each_member's_sign": {"agree": 8, "disagree": 0}, "on_each_pair's_order": {"agree": 26, "disagree": 2}}, "PBEsol against r²SCAN": {"on_each_member's_sign": {"agree": 8, "disagree": 0}, "on_each_pair's_order": {"agree": 26, "disagree": 2}, "mean_difference": 0.18, "mean_absolute_difference_as_percent_of_the_mean_size": 9.6, "mean_absolute_difference_in_changes_between_members_as_percent_of_their_mean_size": 24.9}, "RPBE against r²SCAN": {"on_each_member's_sign": {"agree": 8, "disagree": 0}, "on_each_pair's_order": {"agree": 28, "disagree": 0}, "mean_difference": 0.184, "mean_absolute_difference_as_percent_of_the_mean_size": 8.6, "mean_absolute_difference_in_changes_between_members_as_percent_of_their_mean_size": 13.0}}}, {"quantity": "migration barrier in the easiest direction less the perfect crystal's, in eV", "methods_and_checks": ["r²SCAN forms and saddles in the DFT code, from a learned potential's search, with the other methods as single points on those structures, scaled to their own lattices. They're at 0 K, with one defect in a small periodic cell. Each migration barrier counts from the lowest state in its own cell, so a boundary that binds the mover can have a higher one than the crystal and still carry more. A migration barrier leaves out the cost of forming the defect. No antisites were sought. Too few measurements could be compared to pass or fail our migration barriers in conducting compounds. The mean error of r²SCAN was 1.56 eV for 3 loosely measured activation energies of guests in films of TiN (205% of their size, with all of ours too high). Such measurements disagree widely, and a film may have open gaps between its grains."], "members": [{"member": "(0001) twin boundary", "note": "For Si in place of Ta, with one Ta vacancy, in the perfect crystal: the final single point at its highest point in any direction is magnetic, which lowers it by 0.07 eV in r²SCAN, and it wasn't relaxed in that state.", "r²SCAN": 0.02, "PBEsol": 0.06, "RPBE": -0.01}, {"member": "(10-12) twin boundary", "note": "For Si in place of Ta, with one Ta vacancy, in the perfect crystal: the final single point at its highest point in any direction is magnetic, which lowers it by 0.07 eV in r²SCAN, and it wasn't relaxed in that state.", "r²SCAN": -0.29, "PBEsol": -0.37, "RPBE": -0.13}, {"member": "(10-11) twin boundary", "note": "For Si in place of Ta, with one Ta vacancy, in the perfect crystal: the final single point at its highest point in any direction is magnetic, which lowers it by 0.07 eV in r²SCAN, and it wasn't relaxed in that state.", "r²SCAN": -0.54, "PBEsol": -0.88, "RPBE": -0.27}, {"member": "Σ7 (21-30) twin boundary", "note": "For Si in place of Ta, with one Ta vacancy, in the perfect crystal: the final single point at its highest point in any direction is magnetic, which lowers it by 0.07 eV in r²SCAN, and it wasn't relaxed in that state.", "r²SCAN": -0.01, "PBEsol": -0.09, "RPBE": 0.16}, {"member": "Σ13 (31-40) twin boundary", "note": "For Si in place of Ta, with one Ta vacancy, in the perfect crystal: the final single point at its highest point in any direction is magnetic, which lowers it by 0.07 eV in r²SCAN, and it wasn't relaxed in that state.", "r²SCAN": -0.31, "PBEsol": -0.3, "RPBE": -0.18}, {"member": "(10-13) twin boundary", "note": "For Si in place of Ta, with one Ta vacancy, in the perfect crystal: the final single point at its highest point in any direction is magnetic, which lowers it by 0.07 eV in r²SCAN, and it wasn't relaxed in that state.", "r²SCAN": -1.25, "PBEsol": -1.13, "RPBE": -0.98}, {"member": "(11-21) twin boundary", "note": "For Si in place of Ta, with one Ta vacancy, in the perfect crystal: the final single point at its highest point in any direction is magnetic, which lowers it by 0.07 eV in r²SCAN, and it wasn't relaxed in that state.", "r²SCAN": -0.72, "PBEsol": -0.64, "RPBE": -0.56}, {"member": "(11-22) twin boundary", "note": "For Si in place of Ta, with one Ta vacancy, in the perfect crystal: the final single point at its highest point in any direction is magnetic, which lowers it by 0.07 eV in r²SCAN, and it wasn't relaxed in that state.", "r²SCAN": -1.22, "PBEsol": -1.01, "RPBE": -0.86}], "agreement": {"margin": 0.05, "all methods": {"on_each_member's_sign": {"agree": 6, "disagree": 1, "too_close_to_tell": 1}, "on_each_pair's_order": {"agree": 24, "disagree": 2, "too_close_to_tell": 2}}, "PBEsol against r²SCAN": {"on_each_member's_sign": {"agree": 6, "disagree": 0, "too_close_to_tell": 2}, "on_each_pair's_order": {"agree": 24, "disagree": 1, "too_close_to_tell": 3}, "mean_difference": -0.005, "mean_absolute_difference_as_percent_of_the_mean_size": 22.0, "mean_absolute_difference_in_changes_between_members_as_percent_of_their_mean_size": 32.6}, "RPBE against r²SCAN": {"on_each_member's_sign": {"agree": 6, "disagree": 0, "too_close_to_tell": 2}, "on_each_pair's_order": {"agree": 25, "disagree": 0, "too_close_to_tell": 3}, "mean_difference": 0.186, "mean_absolute_difference_as_percent_of_the_mean_size": 35.6, "mean_absolute_difference_in_changes_between_members_as_percent_of_their_mean_size": 22.9}}}, {"quantity": "activation energy of that mover's dilute flux in the easiest direction less the perfect crystal's, in eV (with the segregation energy counted)", "methods_and_checks": [{"for": ["(0001) twin boundary"], "about": "r²SCAN forms and saddles in the DFT code, from a learned potential's search, with the other methods as single points on those structures, scaled to their own lattices. They're at 0 K, with one defect in a small periodic cell. Each migration barrier counts from the lowest state in its own cell, so a boundary that binds the mover can have a higher one than the crystal and still carry more. A migration barrier leaves out the cost of forming the defect. No antisites were sought. Too few measurements could be compared to pass or fail our migration barriers in conducting compounds. The mean error of r²SCAN was 1.56 eV for 3 loosely measured activation energies of guests in films of TiN (205% of their size, with all of ours too high). Such measurements disagree widely, and a film may have open gaps between its grains."}, {"for": ["(10-12) twin boundary", "(10-11) twin boundary", "Σ7 (21-30) twin boundary", "Σ13 (31-40) twin boundary", "(10-13) twin boundary", "(11-21) twin boundary", "(11-22) twin boundary"], "about": "r²SCAN forms and saddles in the DFT code, from a learned potential's search, with the other methods as single points on those structures, scaled to their own lattices. They're at 0 K, with one defect in a small periodic cell. Each migration barrier counts from the lowest state in its own cell, so a boundary that binds the mover can have a higher one than the crystal and still carry more. A migration barrier leaves out the cost of forming the defect. No antisites were sought. Too few measurements could be compared to pass or fail our migration barriers in conducting compounds. The mean error of r²SCAN was 1.56 eV for 3 loosely measured activation energies of guests in films of TiN (205% of their size, with all of ours too high). Such measurements disagree widely, and a film may have open gaps between its grains. The perfect crystal's energy, from which a segregation energy counts, is corrected to a cell of 432 sites, by r²SCAN's change there, in every method. "}], "members": [{"member": "(0001) twin boundary", "note": "For Si in place of Ta, with one Ta vacancy, in the perfect crystal: the final single point at its highest point in any direction is magnetic, which lowers it by 0.07 eV in r²SCAN, and it wasn't relaxed in that state.", "r²SCAN": -0.98, "PBEsol": -1.04, "RPBE": -1.06}, {"member": "(10-12) twin boundary", "note": "For Si in place of Ta, with one Ta vacancy, in the perfect crystal: the final single point at its highest point in any direction is magnetic, which lowers it by 0.07 eV in r²SCAN, and it wasn't relaxed in that state.", "r²SCAN": -1.81, "PBEsol": -1.22, "RPBE": -1.43}, {"member": "(10-11) twin boundary", "note": "For Si in place of Ta, with one Ta vacancy, in the perfect crystal: the final single point at its highest point in any direction is magnetic, which lowers it by 0.07 eV in r²SCAN, and it wasn't relaxed in that state.", "r²SCAN": -2.39, "PBEsol": -2.62, "RPBE": -2.04}, {"member": "Σ7 (21-30) twin boundary", "note": "For Si in place of Ta, with one Ta vacancy, in the perfect crystal: the final single point at its highest point in any direction is magnetic, which lowers it by 0.07 eV in r²SCAN, and it wasn't relaxed in that state.", "r²SCAN": -1.64, "PBEsol": -1.59, "RPBE": -1.22}, {"member": "Σ13 (31-40) twin boundary", "note": "For Si in place of Ta, with one Ta vacancy, in the perfect crystal: the final single point at its highest point in any direction is magnetic, which lowers it by 0.07 eV in r²SCAN, and it wasn't relaxed in that state.", "r²SCAN": -2.66, "PBEsol": -2.44, "RPBE": -2.37}, {"member": "(10-13) twin boundary", "note": "For Si in place of Ta, with one Ta vacancy, in the perfect crystal: the final single point at its highest point in any direction is magnetic, which lowers it by 0.07 eV in r²SCAN, and it wasn't relaxed in that state.", "r²SCAN": -4.62, "PBEsol": -4.54, "RPBE": -3.96}, {"member": "(11-21) twin boundary", "note": "For Si in place of Ta, with one Ta vacancy, in the perfect crystal: the final single point at its highest point in any direction is magnetic, which lowers it by 0.07 eV in r²SCAN, and it wasn't relaxed in that state.", "r²SCAN": -3.52, "PBEsol": -3.34, "RPBE": -3.17}, {"member": "(11-22) twin boundary", "note": "For Si in place of Ta, with one Ta vacancy, in the perfect crystal: the final single point at its highest point in any direction is magnetic, which lowers it by 0.07 eV in r²SCAN, and it wasn't relaxed in that state.", "r²SCAN": -4.78, "PBEsol": -4.22, "RPBE": -4.17}], "agreement": {"margin": 0.05, "all methods": {"on_each_member's_sign": {"agree": 8, "disagree": 0}, "on_each_pair's_order": {"agree": 25, "disagree": 3}}, "PBEsol against r²SCAN": {"on_each_member's_sign": {"agree": 8, "disagree": 0}, "on_each_pair's_order": {"agree": 25, "disagree": 3}, "mean_difference": 0.174, "mean_absolute_difference_as_percent_of_the_mean_size": 8.8, "mean_absolute_difference_in_changes_between_members_as_percent_of_their_mean_size": 20.1}, "RPBE against r²SCAN": {"on_each_member's_sign": {"agree": 8, "disagree": 0}, "on_each_pair's_order": {"agree": 28, "disagree": 0}, "mean_difference": 0.373, "mean_absolute_difference_as_percent_of_the_mean_size": 14.0, "mean_absolute_difference_in_changes_between_members_as_percent_of_their_mean_size": 15.0}}}]}